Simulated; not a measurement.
{"material": "P6/mmm BaAg₅(11-21) on Pmc2₁ AlGaN₂(100) [wurtzite (11-20)]", "family": "metals on semiconductors and insulators", "design": {"substrate": "AlGaN2", "film": "BaAg5", "fit": 1}, "method": "One abrupt interface between two stoichiometric slabs in vacuum, at 0 K, with the film strained to the substrate. Indices are on the axes of each space group's standard setting. Each crystal was relaxed beforehand in r²SCAN+rVV10 in VASP. The learned potential PET-MAD ranked its faces and endings, and with D3 chose the arrangement, and but for magnetic metals and some other magnets set the film's thinning and inner displacements and each slab's far face, which DFT holds as they are. r²SCAN+rVV10 in our DFT code (PAW, 480 eV, dipole correction) relaxed up to 6 Å on each side of the interface, and the same atoms of each slab alone, for up to three pairs of endings. The values are those of the pair with the highest work of separation less the cost of its two cuts, which is the potential's less what the bare slabs gain in DFT. Band edges are those of the unstrained bulk crystals in HSE06, plus any spin–orbit shift from r²SCAN in VASP, lined up by the atoms' potentials in each slab's middle, and followed to the interface along any field there.", "check_against_measurements": {"summary": "The barriers were compared with published measurements on 249 pairs, whatever face was measured and with a pair's two barriers related by its measured gap, and were 0.45 eV off for electrons and 0.53 for holes (root mean square), with the largest misses on wide gaps. Their differences between two substrates under one metal beat predicting none, though for electrons only narrowly without the gaps of over 5 eV, but those between two metals on one substrate didn't: they were 0.44 eV off against 0.38, though 70% of those measured at 0.2 eV or more had the right sign. The works were compared with those of 62 pairs, mostly from liquid drops on ceramics or glass and then raised by 28% (the median by which the solid metals' calculated surface energies exceed their liquids' measured surface tensions), and were 0.76 J/m² too high on average, most of all on nitrides, SiC and diamond, and their differences were worse than predicting none (1.04 against 0.54 J/m²). The dipole is unchecked. Where two metals' barriers were calculated to differ by 0.65 eV or more, the measured difference was typically a third of that, so a ranking of metals is the calculation's, and may not hold in real contacts. The 25 electron barriers that were calculated at 0.6 eV or less, with 1.5 eV or more for holes, were 0.5 eV too low on average. About a fifth of the library was added after this comparison: most of its magnets, ordered alloys and semimetals, every crystal of over 24 atoms, and those with Pr, Nd or a noble gas. Eleven electron barriers with those metals, seven of them Cr's, were then 0.77 eV off, or 0.43 without Cr on BN, which was 2.2 eV too low. Three more were stopped unfinished.", "properties": {"electron barrier": {"bar": "missed, with an error in a change of substrate of 0.63 eV, against a bar of 0.40 and 1.31 for predicting no change", "least_change_taken_as_resolved": "0.65 eV"}, "hole barrier": {"bar": "missed, with an error in a change of substrate of 0.80 eV, against a bar of 0.40 and 1.71 for predicting no change", "least_change_taken_as_resolved": "0.8 eV"}}, "failed": {"a barrier's change between two metals on one substrate": "an error of 0.44 eV, against a bar of 0.40 and 0.38 for predicting no change", "work of separation": "an error in a change of 1.04 J/m², against a bar of 0.45 and 0.54 for predicting no change"}}, "known_limit": "Against measurements of liquid metals on crystals with a gap, this method's works of separation did worse than predicting no change. They are those of ideal, clean faces, and can be many times the measured ones, above all on diamond, SiC and nitrides.", "warnings": ["Under this face, AlGaN₂'s ordered cell has planes with unlike shares of Ga and Al, where a random alloy's are alike. So its bare levels and the values belong to this ordering and ending, and needn't be the alloy's.", "AlGaN₂ is a small ordered cell, which stands for a crystal whose mixed atoms are usually disordered. Its gap and band edges may differ from a random one's by a few tenths of an eV.", "Nothing tests how far the two crystals would react in time, or whether this interface could be grown. Other faces, endings or oxygen contents can give very different values."], "substrate": {"formula": "AlGaN2", "space_group": "Pmc2_1", "lattice_lengths_A": [3.141, 5.435, 5.088], "face": "(100)", "cells_in_the_ending": 1, "outer_planes_before_relaxing": "Ga₂N₂, Al₂N₂ at 1.6 Å", "on_the_relaxed_bare_face": "each element's outermost atom lies at a depth of 0.0 Å for N, 0.2 Å for Ga and 1.5 Å for Al", "hse06_gap_eV": 4.39, "r2scan_rvv10_gap_without_spin_orbit_coupling_eV": 3.55, "spin_orbit_coupling_included": true, "bare_ionisation_energy_eV": 6.97, "bare_electron_affinity_eV": 2.58}, "film": {"formula": "BaAg5", "space_group": "P6/mmm", "lattice_lengths_A": [5.825, 5.825, 4.541], "face": "(11-21)", "cells_in_the_ending": 1, "outer_planes_before_relaxing": "BaAg₄, Ag at 1.2 Å, BaAg₄ at 2.5 Å", "on_the_relaxed_bare_face": "each element's outermost atom lies at a depth of 0.0 Å for Ba and 0.2 Å for Ag", "note": "The lattice lengths are the unstrained crystal's, and the bare levels the strained film's.", "bare_work_function_eV": 3.3}, "fit": "1 cell of BaAg₅(11-21) on 2 of AlGaN₂(100), with [2-1-1-3] along [01-1], in 55.3 Å² and 126 atoms; the film is strained by +0.9% and +0.8% in the plane and −0.6% along its normal", "values": {"electron_barrier_eV": 1.96, "hole_barrier_eV": 2.43, "work_of_separation_J_per_m2": 1.32, "shortest_distance_across_A": 2.23, "interface_dipole_eV": -1.24}, "standard_errors": {}, "definitions": {"electron_barrier_eV": "The substrate's conduction edge less the Fermi level.", "hole_barrier_eV": "The Fermi level less the substrate's valence edge.", "work_of_separation_J_per_m2": "The energy to part the interface into two relaxed slabs, with the film still strained.", "shortest_distance_across_A": "The shortest distance between an atom of the substrate and one of the film.", "interface_dipole_eV": "How far joining raises the film's levels against the substrate's, from where a common vacuum level puts them."}, "search": ["the learned potential PET-MAD, with D3's dispersion, relaxed 32 placings of 4 pairs of endings, and has a work of separation of 1.36 J/m² for this one", "AlGaN₂ ends, before relaxing and in one cell of its face, in Ga₂N₂, Al₂N₂ at 1.6 Å", "BaAg₅ ends, before relaxing and in one cell of its face, in BaAg₄, Ag at 1.2 Å, BaAg₄ at 2.5 Å", "AlGaN₂'s indices are on its ordered cell's axes, and its (100) is the (11-20) face of its parent wurtzite"], "other_endings": ["in the same DFT with AlGaN₂ ending in Al₂N₂, Ga₂N₂ at 1.6 Å, which ranks 0.12 J/m² behind: electron barrier 1.65 eV, hole barrier 2.73 eV, dipole −0.66 eV and work of separation 1.19 J/m², with a bare ionisation energy of 6.69 eV for AlGaN₂ and Ag–N nearest across (its joined cell's furthest atom, of Al, moved 0.39 Å)", "in the same DFT with BaAg₅ ending in Ag, BaAg₄ at 1.2 Å, Ag at 2.5 Å, which ranks 0.13 J/m² behind: electron barrier 1.98 eV, hole barrier 2.40 eV, dipole −1.24 eV and work of separation 1.19 J/m², with a bare work function of 3.33 eV for BaAg₅ and Ag–N nearest across (its joined cell's furthest atom, of Ag, moved 0.40 Å)"], "bonding": "shortest distance across 2.23 Å (Ag–N, the film's atom first); contacts within 1.17 times their covalent radii and 0.7 Å of both atoms' shortest: Ag–N 5.4 per nm² at 2.23–2.50 Å, Ag–Ga 9.0 per nm² at 2.53–3.10 Å, Ba–N 1.8 per nm² at 2.60 Å", "structure": {"cell_A": [[5.088, 5.435, 0.0], [-5.088, 5.435, 0.0], [0.0, 0.0, 43.2]], "symbols": "Al Al N N Ga Ga N N Al Al N N Ga Ga N N Al Al N N Ga Ga N N Al Al N N Ga Ga N N Al Al N N Ga Ga N N Al Al N N Ga Ga N N Al Al N N Ga Ga N N Al Al N N Ga Ga N N Al Al N N Ga Ga N N Al Al N N Ga Ga N N Al Al N N Ga Ga N N Al Al N N Ga Ga N N Ag Ba Ag Ag Ag Ag Ag Ba Ag Ag Ag Ag Ag Ba Ag Ag Ag Ag Ag Ba Ag Ag Ag Ag Ag Ba Ag Ag Ag Ag", "substrate_atoms": 96, "positions_from_the_learned_potential_A": [[2.45, 3.44, 6.91], [-0.09, 7.43, 6.9], [0.69, 3.59, 6.69], [-1.85, 7.28, 6.69], [0.01, 9.97, 8.21], [-2.53, 6.33, 8.21], [3.14, 4.5, 8.26], [0.6, 0.94, 8.26], [2.55, 3.61, 9.85], [0.0, 7.25, 9.85], [0.65, 3.59, 9.83], [-1.89, 7.28, 9.83], [0.0, 9.96, 11.4], [-2.54, 6.35, 11.4], [3.13, 4.49, 11.4], [0.59, 0.94, 11.4], [2.54, 3.62, 12.97], [-0.0, 7.25, 12.97], [0.66, 3.58, 12.97], [-1.89, 7.29, 12.97], [-0.0, 9.95, 14.54], [-2.55, 6.35, 14.54], [3.12, 4.49, 14.54], [0.58, 0.94, 14.54], [2.54, 3.62, 16.11], [-0.0, 7.25, 16.11], [0.66, 3.58, 16.11], [-1.89, 7.29, 16.11], [-0.0, 9.95, 17.68], [-2.55, 6.35, 17.68], [3.12, 4.49, 17.68], [0.58, 0.94, 17.68], [2.55, 3.61, 19.23], [-0.01, 7.25, 19.25], [0.66, 3.58, 19.24], [-1.9, 7.28, 19.27], [-0.01, 9.97, 20.8], [-2.55, 6.35, 20.84], [3.12, 4.49, 20.8], [0.58, 0.95, 20.83], [2.57, 3.62, 22.37], [-0.02, 7.29, 22.41], [0.68, 3.57, 22.37], [-1.9, 7.28, 22.44], [-0.04, 10.06, 23.89], [-2.55, 6.33, 24.08], [3.14, 4.55, 23.88], [0.62, 0.99, 23.98], [-2.64, 3.44, 6.91], [-0.09, 1.99, 6.9], [0.69, 9.03, 6.69], [3.23, 7.28, 6.69], [0.01, 4.53, 8.21], [2.55, 6.33, 8.21], [-1.95, 4.5, 8.26], [0.6, 6.37, 8.26], [-2.54, 3.61, 9.85], [0.0, 1.82, 9.85], [0.65, 9.03, 9.83], [3.19, 7.28, 9.83], [0.0, 4.52, 11.4], [2.55, 6.35, 11.4], [-1.96, 4.49, 11.4], [0.59, 6.38, 11.4], [-2.54, 3.62, 12.97], [-0.0, 1.82, 12.97], [0.66, 9.02, 12.97], [3.2, 7.29, 12.97], [-0.0, 4.52, 14.54], [2.54, 6.35, 14.54], [-1.96, 4.49, 14.54], [0.58, 6.38, 14.54], [-2.54, 3.62, 16.11], [-0.0, 1.82, 16.11], [0.66, 9.02, 16.11], [3.2, 7.29, 16.11], [-0.0, 4.52, 17.68], [2.54, 6.35, 17.68], [-1.96, 4.49, 17.68], [0.58, 6.38, 17.68], [-2.55, 3.62, 19.24], [-0.0, 1.81, 19.25], [0.65, 9.02, 19.26], [3.19, 7.29, 19.26], [-0.01, 4.53, 20.75], [2.54, 6.35, 20.81], [-1.97, 4.49, 20.81], [0.57, 6.39, 20.84], [-2.58, 3.61, 22.36], [0.01, 1.82, 22.41], [0.63, 9.04, 22.4], [3.2, 7.3, 22.4], [-0.14, 4.71, 23.61], [2.49, 6.32, 23.87], [-1.96, 4.51, 23.85], [0.62, 6.37, 23.93], [1.96, 2.44, 36.51], [-3.13, 4.46, 35.89], [3.6, 4.49, 35.64], [0.31, 4.49, 35.65], [-0.63, 7.18, 35.6], [-0.54, 1.75, 35.6], [1.96, 6.48, 34.52], [1.96, 2.94, 33.22], [-1.49, 2.96, 33.25], [0.32, 8.4, 33.25], [4.49, 5.65, 33.23], [-0.58, 5.65, 33.23], [-3.13, 4.92, 32.05], [1.96, 6.83, 30.83], [-1.44, 6.83, 30.83], [0.26, 1.4, 30.83], [-0.59, 4.11, 30.83], [-0.59, 9.55, 30.83], [1.96, 3.38, 29.63], [-3.04, 5.44, 28.36], [3.76, 5.27, 28.39], [0.26, 5.26, 28.37], [-0.52, 7.96, 28.5], [-0.65, 2.62, 28.36], [1.98, 7.09, 27.18], [2.02, 3.59, 26.01], [-1.67, 3.66, 25.88], [0.39, 9.19, 26.26], [-0.6, 1.06, 25.96], [-0.68, 6.58, 25.99]], "relaxed_positions_A": [[2.45, 3.44, 6.91], [-0.09, 7.43, 6.9], [0.69, 3.59, 6.69], [-1.85, 7.28, 6.69], [0.01, 9.97, 8.21], [-2.53, 6.33, 8.21], [3.14, 4.5, 8.26], [0.6, 0.94, 8.26], [2.55, 3.61, 9.85], [0.0, 7.25, 9.85], [0.65, 3.59, 9.83], [-1.89, 7.28, 9.83], [0.0, 9.96, 11.4], [-2.54, 6.35, 11.4], [3.13, 4.49, 11.4], [0.59, 0.94, 11.4], [2.54, 3.62, 12.97], [-0.0, 7.25, 12.97], [0.66, 3.58, 12.97], [-1.89, 7.29, 12.97], [-0.0, 9.95, 14.54], [-2.55, 6.35, 14.54], [3.12, 4.49, 14.54], [0.58, 0.94, 14.54], [2.54, 3.62, 16.11], [-0.0, 7.25, 16.11], [0.66, 3.58, 16.11], [-1.89, 7.29, 16.11], [-0.0, 9.95, 17.68], [-2.55, 6.35, 17.68], [3.12, 4.49, 17.68], [0.58, 0.94, 17.68], [2.55, 3.61, 19.24], [-0.01, 7.26, 19.26], [0.66, 3.58, 19.24], [-1.9, 7.28, 19.26], [-0.01, 9.97, 20.82], [-2.54, 6.36, 20.86], [3.13, 4.5, 20.79], [0.58, 0.95, 20.83], [2.58, 3.63, 22.38], [-0.01, 7.29, 22.43], [0.69, 3.58, 22.35], [-1.89, 7.29, 22.44], [-0.02, 10.04, 23.94], [-2.53, 6.34, 24.13], [3.15, 4.56, 23.87], [0.63, 1.0, 23.98], [-2.64, 3.44, 6.91], [-0.09, 1.99, 6.9], [0.69, 9.03, 6.69], [3.23, 7.28, 6.69], [0.01, 4.53, 8.21], [2.55, 6.33, 8.21], [-1.95, 4.5, 8.26], [0.6, 6.37, 8.26], [-2.54, 3.61, 9.85], [0.0, 1.82, 9.85], [0.65, 9.03, 9.83], [3.19, 7.28, 9.83], [0.0, 4.52, 11.4], [2.55, 6.35, 11.4], [-1.96, 4.49, 11.4], [0.59, 6.38, 11.4], [-2.54, 3.62, 12.97], [-0.0, 1.82, 12.97], [0.66, 9.02, 12.97], [3.2, 7.29, 12.97], [-0.0, 4.52, 14.54], [2.54, 6.35, 14.54], [-1.96, 4.49, 14.54], [0.58, 6.38, 14.54], [-2.54, 3.62, 16.11], [-0.0, 1.82, 16.11], [0.66, 9.02, 16.11], [3.2, 7.29, 16.11], [-0.0, 4.52, 17.68], [2.54, 6.35, 17.68], [-1.96, 4.49, 17.68], [0.58, 6.38, 17.68], [-2.55, 3.62, 19.24], [-0.0, 1.81, 19.26], [0.65, 9.02, 19.25], [3.19, 7.28, 19.25], [-0.01, 4.53, 20.77], [2.54, 6.35, 20.83], [-1.96, 4.5, 20.8], [0.58, 6.39, 20.83], [-2.57, 3.61, 22.36], [0.02, 1.82, 22.43], [0.65, 9.04, 22.4], [3.21, 7.31, 22.4], [-0.12, 4.71, 23.61], [2.53, 6.36, 23.94], [-1.93, 4.53, 23.81], [0.64, 6.37, 23.94], [1.98, 2.43, 36.55], [-3.11, 4.45, 35.93], [3.63, 4.48, 35.69], [0.33, 4.48, 35.69], [-0.61, 7.17, 35.64], [-0.52, 1.74, 35.64], [1.98, 6.47, 34.56], [1.98, 2.93, 33.26], [-1.46, 2.95, 33.29], [0.34, 8.39, 33.29], [4.52, 5.64, 33.27], [-0.55, 5.64, 33.27], [-3.1, 4.91, 32.1], [1.98, 6.82, 30.87], [-1.41, 6.82, 30.87], [0.29, 1.39, 30.87], [-0.56, 4.1, 30.87], [-0.56, 9.54, 30.87], [1.97, 3.32, 29.64], [-3.04, 5.36, 28.38], [3.77, 5.24, 28.43], [0.29, 5.24, 28.42], [-0.52, 7.93, 28.53], [-0.62, 2.6, 28.35], [1.99, 7.04, 27.18], [1.98, 3.62, 25.98], [-1.73, 3.56, 25.81], [0.39, 9.1, 26.25], [-0.59, 1.02, 25.98], [-0.72, 6.54, 26.04]], "largest_force_eV_per_A": 0.079}, "run_times": ["structure search with the learned potential PET-MAD and D3 (126 atoms): 324 s on 16 vCPUs (Intel Xeon).", "r²SCAN+rVV10 potentials and edges of a bulk crystal in our DFT code (8 atoms): 5 s on 16 vCPUs (AMD EPYC).", "HSE06 band edges of a bulk crystal in our DFT code (8 atoms): 7 s on 16 vCPUs (AMD EPYC).", "r²SCAN+rVV10 relaxation of a slab in our DFT code, 7 runs (30 to 126 atoms): 24 to 247 s each on 16 vCPUs (AMD EPYC, Intel Xeon).", "r²SCAN+rVV10 single point of a slab in our DFT code, 7 runs (30 to 126 atoms): 18 to 383 s each on 16 vCPUs (AMD EPYC, Intel Xeon)."]}